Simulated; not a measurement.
{"formula": "LiCmTe2", "space_group": "R-3m", "property": "a calculation that gave no result", "of": {"calculation": "magnetocrystalline anisotropy", "settings": {"functional": "r2SCAN", "self-consistent": true}}, "method": {"name": "magnetocrystalline anisotropy, for the crystal as relaxed in r²SCAN+rVV10", "program": "dft"}, "notes": ["The remaining notes are on the crystal's structure and ground state.", "Nearly all the compounds of Cm from which the hull is built are copies of like elements' compounds, so a missing competing phase is likelier than usual.", "The gap in r²SCAN+rVV10 is typically 20 to 30% too narrow, by our tests.", "With spin–orbit coupling a gap in r²SCAN+rVV10 is usually too narrow, so it needn't be nearer the real one than the gap without.", "r²SCAN+rVV10 can choose the wrong magnetic order, or give one to a crystal that really has none."], "structure": {"cell": {"a": 4.394, "c": 21.098}, "sites": [["Li", "3a", 0, 0, 0], ["Cm", "3b", 0, 0, 0.5], ["Te", "6c", 0, 0, 0.253]], "relaxed_in": "r²SCAN+rVV10", "starting_structure": "a guess, made by putting other elements into another crystal's structure, with its cell estimated from like compounds, by learned potentials and a fit to DFT's volumes"}, "ground_state": {"method": "r²SCAN+rVV10", "program": "dft", "energy_above_hull_meV_per_atom": 0, "magnetic_order": "antiferromagnetic"}, "notes_on_the_results": {"notes": ["The anisotropy is not settled, since second variation fails for a 5f shell, and self-consistent runs alone aren't made for an order of so low a symmetry. The finest k-mesh has 48 points, with 134 empty bands and a smearing of 0.05 eV."]}, "run_times": {"this_calculation": ["r²SCAN single point with force-theorem magnetic anisotropy (8 atoms, 48 k-points, spin-polarised): 79 s on 4 vCPUs (Intel Xeon).", "pymatgen, Ewald sums of magnetic dipoles: 2 s on 4 vCPUs (AMD EPYC).", "Together these used 5.4 vCPU-minutes."]}}